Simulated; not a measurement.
{"material": "I-4 Ni₃P(110) on P6₃/m Ba₄Ta₂O₉(0001)", "family": "metals on semiconductors and insulators", "design": {"substrate": "Ba4Ta2O9", "film": "Ni3P", "fit": 1}, "method": "One abrupt interface between two stoichiometric slabs in vacuum, at 0 K, with the film strained to the substrate. Indices are on the axes of each space group's standard setting. Each crystal was relaxed beforehand in r²SCAN+rVV10 in VASP. The learned potential PET-MAD ranked its faces and endings, and with D3 chose the arrangement, and but for magnetic metals and some other magnets set the film's thinning and inner displacements and each slab's far face, which DFT holds as they are. r²SCAN+rVV10 in our DFT code (PAW, 480 eV, dipole correction) relaxed up to 6 Å on each side of the interface, and the same atoms of each slab alone, for up to three pairs of endings. The values are those of the pair with the highest work of separation less the cost of its two cuts, which is the potential's less what the bare slabs gain in DFT. Band edges are those of the unstrained bulk crystals in HSE06, plus any spin–orbit shift from r²SCAN in VASP, lined up by the atoms' potentials in each slab's middle, and followed to the interface along any field there.", "check_against_measurements": {"summary": "The barriers were compared with published measurements on 249 pairs, whatever face was measured and with a pair's two barriers related by its measured gap, and were 0.45 eV off for electrons and 0.53 for holes (root mean square), with the largest misses on wide gaps. Their differences between two substrates under one metal beat predicting none, though for electrons only narrowly without the gaps of over 5 eV, but those between two metals on one substrate didn't: they were 0.44 eV off against 0.38, though 70% of those measured at 0.2 eV or more had the right sign. The works were compared with those of 62 pairs, mostly from liquid drops on ceramics or glass and then raised by 28% (the median by which the solid metals' calculated surface energies exceed their liquids' measured surface tensions), and were 0.76 J/m² too high on average, most of all on nitrides, SiC and diamond, and their differences were worse than predicting none (1.04 against 0.54 J/m²). The dipole is unchecked. Where two metals' barriers were calculated to differ by 0.65 eV or more, the measured difference was typically a third of that, so a ranking of metals is the calculation's, and may not hold in real contacts. The 25 electron barriers that were calculated at 0.6 eV or less, with 1.5 eV or more for holes, were 0.5 eV too low on average. About a fifth of the library was added after this comparison: most of its magnets, ordered alloys and semimetals, every crystal of over 24 atoms, and those with Pr, Nd or a noble gas. Eleven electron barriers with those metals, seven of them Cr's, were then 0.77 eV off, or 0.43 without Cr on BN, which was 2.2 eV too low. Three more were stopped unfinished.", "properties": {"electron barrier": {"bar": "missed, with an error in a change of substrate of 0.63 eV, against a bar of 0.40 and 1.31 for predicting no change", "least_change_taken_as_resolved": "0.65 eV"}, "hole barrier": {"bar": "missed, with an error in a change of substrate of 0.80 eV, against a bar of 0.40 and 1.71 for predicting no change", "least_change_taken_as_resolved": "0.8 eV"}}, "failed": {"a barrier's change between two metals on one substrate": "an error of 0.44 eV, against a bar of 0.40 and 0.38 for predicting no change", "work of separation": "an error in a change of 1.04 J/m², against a bar of 0.45 and 0.54 for predicting no change"}}, "known_limit": "Against measurements of liquid metals on crystals with a gap, this method's works of separation did worse than predicting no change. They are those of ideal, clean faces, and can be many times the measured ones, above all on diamond, SiC and nitrides.", "warnings": ["Only those faces of Ba₄Ta₂O₉ that have small cells were tried, so it may have one of lower energy.", "Nothing tests how far the two crystals would react in time, or whether this interface could be grown. Other faces, endings or oxygen contents can give very different values."], "caution": "Some of these results are doubtful; see the notes after them.", "substrate": {"formula": "Ba4Ta2O9", "space_group": "P6_3/m", "lattice_lengths_A": [6.069, 6.069, 16.417], "face": "(0001)", "cells_in_the_ending": 2, "outer_planes_before_relaxing": "Ba, O₆ at 1.8 Å, Ba₂ at 2.2 Å, Ta₂ at 2.6 Å", "on_the_relaxed_bare_face": "each element's outermost atom lies at a depth of 0.0 Å for Ba, 1.3 Å for O and 2.3 Å for Ta", "hse06_gap_eV": 5.6, "r2scan_rvv10_gap_without_spin_orbit_coupling_eV": 4.56, "spin_orbit_coupling_included": true, "bare_ionisation_energy_eV": 4.29, "bare_electron_affinity_eV": -1.31}, "film": {"formula": "Ni3P", "space_group": "I-4", "lattice_lengths_A": [8.844, 8.844, 4.317], "face": "(110)", "cells_in_the_ending": 1, "outer_planes_before_relaxing": "Ni₂, NiP at 0.4 Å, P at 1.0 Å, Ni at 1.3 Å", "on_the_relaxed_bare_face": "each element's outermost atom lies at a depth of 0.0 Å for Ni and 0.1 Å for P", "note": "The lattice lengths are the unstrained crystal's, and the bare levels the strained film's.", "bare_work_function_eV": 4.88}, "fit": "5 cells of Ni₃P(110) on 4 of Ba₄Ta₂O₉(0001), with [1-15] along [1-210], in 127.6 Å² and 340 atoms; the film is strained by −2.6% and −2.9% in the plane and +3.4% along its normal", "values": {"electron_barrier_eV": 4.76, "hole_barrier_eV": 0.84, "work_of_separation_J_per_m2": 0.37, "shortest_distance_across_A": 2.99, "interface_dipole_eV": 1.43}, "standard_errors": {}, "definitions": {"electron_barrier_eV": "The substrate's conduction edge less the Fermi level.", "hole_barrier_eV": "The Fermi level less the substrate's valence edge.", "work_of_separation_J_per_m2": "The energy to part the interface into two relaxed slabs, with the film still strained.", "shortest_distance_across_A": "The shortest distance between an atom of the substrate and one of the film.", "interface_dipole_eV": "How far joining raises the film's levels against the substrate's, from where a common vacuum level puts them."}, "search": ["the learned potential PET-MAD, with D3's dispersion, relaxed 96 placings, and has a work of separation of 0.53 J/m² for this one", "Ba₄Ta₂O₉(0001) is made neutral by a partly filled outer plane, and ends, before relaxing and in 2 cells of its face, in Ba, O₆ at 1.8 Å, Ba₂ at 2.2 Å, Ta₂ at 2.6 Å", "Ni₃P ends, before relaxing and in one cell of its face, in Ni₂, NiP at 0.4 Å, P at 1.0 Å, Ni at 1.3 Å"], "other_endings": [], "bonding": "shortest distance across 2.99 Å (Ni–Ba, the film's atom first); contacts within 1.17 times their covalent radii and 0.7 Å of both atoms' shortest: Ni–Ba 3.9 per nm² at 2.99–3.66 Å, P–Ba 1.6 per nm² at 3.41–3.72 Å", "structure": {"cell_A": [[6.069, 10.513, 0.0], [-12.139, 0.0, 0.0], [0.0, 0.0, 51.2]], "symbols": "Ba O O O O O O Ba Ba Ta Ta Ba O O O Ba O O O Ta Ta Ba Ba O O O O O O Ba Ba O O O O O O Ba Ba Ta Ta Ba O O O Ba O O O Ta Ta Ba Ba O O O O O O Ba Ba O O O O O O Ba Ba Ta Ta Ba O O O Ba O O O Ta Ta Ba Ba O O O O O O Ba Ba O O O O O O Ba Ba Ta Ta Ba O O O Ba O O O Ta Ta Ba Ba O O O O O O Ba Ba O O O O O O Ba Ba Ta Ta Ba O O O Ba O O O Ta Ta Ba Ba O O O O O O Ba Ba O O O O O O Ba Ba Ta Ta Ba O O O Ba O O O Ta Ta Ba Ba O O O O O O Ba Ni Ni P Ni P Ni Ni Ni Ni Ni Ni P Ni P Ni Ni Ni Ni P Ni P Ni Ni Ni Ni Ni Ni P Ni P Ni Ni Ni Ni P Ni P Ni Ni Ni Ni Ni Ni P Ni P Ni Ni Ni Ni P Ni P Ni Ni Ni Ni Ni Ni P Ni P Ni Ni Ni Ni P Ni P Ni Ni Ni Ni Ni Ni P Ni P Ni Ni Ni Ni P Ni P Ni Ni Ni Ni Ni Ni P Ni P Ni Ni Ni Ni P Ni P Ni Ni Ni Ni Ni Ni P Ni P Ni Ni Ni Ni P Ni P Ni Ni Ni Ni Ni Ni P Ni P Ni Ni Ni Ni P Ni P Ni Ni Ni Ni Ni Ni P Ni P Ni Ni Ni Ni P Ni P Ni Ni Ni Ni Ni Ni P Ni P Ni Ni", "substrate_atoms": 180, "positions_from_the_learned_potential_A": [[0.04, 10.47, 6.74], [-1.27, 9.13, 8.22], [-4.06, 10.03, 8.06], [-3.46, 7.18, 8.25], [-4.52, 4.03, 8.27], [-1.31, 4.54, 8.31], [-0.36, 1.76, 8.22], [-3.04, 1.91, 8.7], [-6.03, 6.81, 8.57], [-2.98, 8.76, 9.06], [-6.09, 3.47, 9.08], [-6.07, 0.0, 10.65], [-4.47, 8.31, 10.52], [-2.72, 10.29, 10.56], [-1.85, 7.77, 10.55], [-3.03, 5.26, 10.4], [-1.46, 2.93, 10.6], [-5.81, 5.0, 10.56], [-4.89, 2.47, 10.59], [-3.03, 8.76, 12.05], [-6.07, 3.5, 12.05], [-3.03, 1.75, 12.5], [-6.07, 7.01, 12.5], [-3.45, 7.12, 12.89], [-1.4, 9.22, 12.89], [-4.25, 9.94, 12.89], [-0.42, 1.86, 12.89], [-4.44, 3.97, 12.89], [-1.21, 4.69, 12.89], [-6.07, 0.0, 14.67], [-3.03, 5.26, 14.67], [-2.62, 3.39, 16.44], [-4.66, 1.29, 16.44], [-1.82, 0.57, 16.44], [-5.65, 8.65, 16.44], [-1.63, 6.55, 16.44], [-4.85, 5.83, 16.44], [-3.03, 8.76, 16.84], [-6.07, 3.5, 16.84], [-3.03, 1.75, 17.29], [-6.07, 7.01, 17.29], [-6.07, 0.0, 18.77], [-1.58, 2.26, 18.77], [-3.32, 0.23, 18.77], [-4.2, 2.76, 18.77], [-3.03, 5.26, 18.77], [-4.61, 7.52, 18.77], [-0.29, 5.49, 18.77], [-1.17, 8.02, 18.77], [-3.03, 1.75, 20.26], [-6.07, 7.01, 20.26], [-3.03, 8.76, 20.71], [-6.07, 3.5, 20.71], [-4.66, 1.29, 21.1], [-1.82, 0.57, 21.1], [-2.62, 3.39, 21.1], [-1.63, 6.55, 21.1], [-4.85, 5.83, 21.1], [-5.65, 8.65, 21.1], [-6.07, 0.0, 22.88], [-3.03, 5.26, 22.88], [-1.4, 9.22, 24.65], [-4.25, 9.94, 24.65], [-3.45, 7.12, 24.65], [-4.44, 3.97, 24.65], [-1.21, 4.69, 24.65], [-0.42, 1.86, 24.65], [-3.03, 1.75, 25.05], [-6.07, 7.01, 25.05], [-3.03, 8.76, 25.51], [-6.07, 3.5, 25.52], [-6.08, 0.02, 27.2], [-4.5, 8.19, 26.94], [-2.78, 10.26, 26.98], [-1.86, 7.73, 26.95], [-3.04, 5.25, 26.96], [-1.43, 3.03, 27.0], [-5.75, 5.03, 26.96], [-4.91, 2.5, 26.98], [-3.06, 8.72, 28.49], [-6.05, 3.5, 28.49], [-2.97, 1.57, 29.08], [-6.07, 7.19, 28.92], [-3.4, 7.01, 29.3], [-1.48, 9.27, 29.27], [-4.35, 9.8, 29.25], [-0.38, 1.89, 29.27], [-4.35, 3.85, 29.29], [-1.11, 4.74, 29.39], [-3.04, 5.14, 30.88], [-6.03, 10.47, 6.74], [4.8, 9.13, 8.22], [2.01, 10.03, 8.06], [2.61, 7.18, 8.25], [1.55, 4.03, 8.27], [-7.38, 4.54, 8.31], [-6.43, 1.76, 8.22], [-9.11, 1.91, 8.7], [0.04, 6.81, 8.57], [3.09, 8.76, 9.06], [-0.02, 3.47, 9.08], [-0.0, 0.0, 10.65], [1.6, 8.31, 10.52], [3.35, 10.29, 10.56], [4.21, 7.77, 10.55], [-9.1, 5.26, 10.4], [-7.53, 2.93, 10.6], [0.26, 5.0, 10.56], [1.18, 2.47, 10.59], [3.03, 8.76, 12.05], [-0.0, 3.5, 12.05], [-9.1, 1.75, 12.5], [-0.0, 7.01, 12.5], [2.62, 7.12, 12.89], [4.66, 9.22, 12.89], [1.82, 9.94, 12.89], [-6.48, 1.86, 12.89], [1.63, 3.97, 12.89], [-7.28, 4.69, 12.89], [0.0, 0.0, 14.67], [3.03, 5.26, 14.67], [-8.69, 3.39, 16.44], [-10.73, 1.29, 16.44], [-7.89, 0.57, 16.44], [0.42, 8.65, 16.44], [-7.7, 6.55, 16.44], [1.21, 5.83, 16.44], [3.03, 8.76, 16.84], [-0.0, 3.5, 16.84], [-9.1, 1.75, 17.29], [-0.0, 7.01, 17.29], [0.0, 0.0, 18.77], [-7.64, 2.26, 18.77], [-9.39, 0.23, 18.77], [-10.27, 2.76, 18.77], [3.03, 5.26, 18.77], [1.46, 7.52, 18.77], [-6.36, 5.49, 18.77], [-7.24, 8.02, 18.77], [-9.1, 1.75, 20.26], [-0.0, 7.01, 20.26], [3.03, 8.76, 20.71], [-0.0, 3.5, 20.71], [-10.73, 1.29, 21.1], [-7.89, 0.57, 21.1], [-8.69, 3.39, 21.1], [-7.7, 6.55, 21.1], [1.21, 5.83, 21.1], [0.42, 8.65, 21.1], [0.0, 0.0, 22.88], [3.03, 5.26, 22.88], [4.66, 9.22, 24.65], [1.82, 9.94, 24.65], [2.62, 7.12, 24.65], [1.63, 3.97, 24.65], [-7.28, 4.69, 24.65], [-6.48, 1.86, 24.65], [-9.1, 1.75, 25.05], [-0.0, 7.01, 25.05], [3.03, 8.76, 25.51], [-0.0, 3.5, 25.52], [-0.0, 0.01, 27.17], [1.56, 8.22, 26.94], [3.3, 10.28, 26.97], [4.21, 7.75, 26.96], [-9.1, 5.25, 26.96], [-7.52, 3.03, 26.99], [0.31, 5.04, 26.97], [1.19, 2.51, 26.97], [3.0, 8.76, 28.47], [0.05, 3.51, 28.5], [-9.12, 1.56, 29.04], [-0.03, 7.14, 28.9], [2.61, 7.06, 29.28], [4.58, 9.29, 29.29], [1.73, 9.87, 29.24], [-6.56, 1.93, 29.31], [1.74, 3.91, 29.3], [-7.15, 4.8, 29.35], [-9.04, 5.28, 30.85], [-8.28, 1.42, 44.46], [-10.63, 2.38, 44.39], [-8.9, 3.55, 44.3], [-0.7, 1.33, 44.1], [-6.26, 9.76, 43.69], [-10.51, 0.37, 43.25], [-8.0, 0.37, 42.29], [-9.21, 2.44, 42.28], [0.62, 2.41, 41.86], [-0.59, 0.33, 41.74], [-10.17, 0.38, 40.87], [-8.35, 3.39, 40.54], [-7.95, 1.28, 39.9], [-5.74, 9.86, 39.95], [-10.05, 2.41, 39.55], [-0.27, 1.45, 39.54], [-8.32, 3.54, 38.18], [-10.67, 0.31, 38.19], [-8.9, 1.44, 37.75], [5.44, 9.69, 37.81], [-0.22, 1.27, 37.15], [-10.55, 2.48, 36.86], [-7.98, 2.42, 35.97], [-9.2, 0.31, 35.84], [-11.51, 0.33, 35.4], [-0.59, 2.45, 35.39], [-10.2, 2.4, 34.5], [-8.37, 1.33, 34.0], [-7.84, 3.41, 33.64], [0.33, 1.44, 33.38], [-10.06, 0.28, 33.24], [-6.37, 9.82, 33.19], [-2.21, 3.52, 44.46], [-4.57, 4.48, 44.39], [-2.83, 5.65, 44.3], [-6.77, 3.43, 44.1], [-6.26, 1.35, 43.69], [-4.44, 2.47, 43.25], [-1.93, 2.47, 42.29], [-3.14, 4.54, 42.28], [-5.45, 4.52, 41.86], [-6.66, 2.43, 41.74], [-4.11, 2.49, 40.87], [-2.28, 5.49, 40.54], [-1.88, 3.38, 39.9], [-5.74, 1.45, 39.95], [-3.98, 4.51, 39.55], [-6.34, 3.55, 39.54], [-2.26, 5.66, 38.18], [-4.6, 2.41, 38.2], [-2.83, 3.54, 37.76], [-6.69, 1.27, 37.81], [-6.29, 3.37, 37.17], [-4.48, 4.59, 36.86], [-1.92, 4.52, 35.99], [-3.14, 2.41, 35.86], [-5.45, 2.45, 35.39], [-6.65, 4.58, 35.43], [-4.13, 4.54, 34.48], [-2.3, 3.43, 34.04], [-1.78, 5.53, 33.7], [-5.72, 3.54, 33.35], [-3.99, 2.37, 33.3], [-6.35, 1.4, 33.18], [-8.28, 5.63, 44.46], [1.5, 6.58, 44.39], [3.24, 7.75, 44.3], [-0.7, 5.53, 44.1], [-0.19, 3.45, 43.69], [1.63, 4.58, 43.25], [-8.0, 4.57, 42.29], [2.93, 6.65, 42.28], [0.62, 6.62, 41.86], [-0.59, 4.53, 41.74], [1.96, 4.59, 40.87], [3.79, 7.59, 40.54], [-7.95, 5.48, 39.9], [0.32, 3.55, 39.95], [2.09, 6.61, 39.55], [-0.27, 5.66, 39.54], [3.81, 7.77, 38.18], [1.47, 4.52, 38.2], [3.24, 5.65, 37.78], [-0.62, 3.36, 37.81], [-0.23, 5.5, 37.2], [1.6, 6.7, 36.86], [-7.99, 6.65, 36.0], [-9.2, 4.5, 35.91], [0.61, 4.52, 35.48], [-0.56, 6.69, 35.45], [1.95, 6.7, 34.47], [-8.34, 5.54, 34.11], [4.28, 7.61, 33.62], [0.35, 5.64, 33.44], [2.07, 4.44, 33.52], [-0.29, 3.53, 33.22], [-2.21, 7.73, 44.46], [-4.57, 8.68, 44.39], [-2.83, 9.86, 44.3], [-6.77, 7.64, 44.1], [-6.26, 5.56, 43.69], [-4.44, 6.68, 43.25], [-1.93, 6.68, 42.29], [-3.14, 8.75, 42.28], [-5.45, 8.72, 41.86], [-6.66, 6.63, 41.74], [-4.11, 6.69, 40.87], [-2.28, 9.7, 40.54], [-1.88, 7.58, 39.9], [-5.74, 5.65, 39.95], [-3.98, 8.71, 39.55], [-6.34, 7.76, 39.54], [-2.25, 9.85, 38.17], [-4.6, 6.63, 38.2], [-2.84, 7.76, 37.75], [-6.69, 5.47, 37.82], [-6.3, 7.6, 37.18], [-4.48, 8.8, 36.83], [-1.91, 8.75, 35.96], [-3.12, 6.61, 35.86], [-5.45, 6.65, 35.45], [-6.64, 8.78, 35.41], [-4.14, 8.81, 34.44], [-2.3, 7.67, 34.03], [-1.79, 9.73, 33.58], [-5.73, 7.75, 33.36], [-4.01, 6.58, 33.44], [-6.34, 5.62, 33.24], [3.86, 9.83, 44.46], [-4.57, 0.27, 44.39], [-2.83, 1.45, 44.3], [-0.7, 9.74, 44.1], [-0.19, 7.66, 43.69], [1.63, 8.78, 43.25], [4.14, 8.78, 42.29], [-3.14, 0.34, 42.28], [-5.45, 0.31, 41.86], [-0.59, 8.74, 41.74], [1.96, 8.79, 40.87], [-2.28, 1.29, 40.54], [4.19, 9.69, 39.9], [0.32, 7.76, 39.95], [-3.98, 0.3, 39.55], [-0.27, 9.86, 39.54], [-2.25, 1.44, 38.16], [1.47, 8.74, 38.19], [3.23, 9.86, 37.73], [-0.63, 7.6, 37.82], [-0.22, 9.69, 37.15], [-4.48, 0.39, 36.82], [-1.92, 0.33, 35.94], [2.95, 8.73, 35.83], [0.64, 8.77, 35.39], [-6.65, 0.37, 35.39], [-4.13, 0.36, 34.43], [3.76, 9.75, 34.0], [-1.81, 1.31, 33.54], [0.35, 9.83, 33.37], [2.08, 8.67, 33.25], [-0.29, 7.7, 33.23]], "relaxed_positions_A": [[0.04, 10.47, 6.74], [-1.27, 9.13, 8.22], [-4.06, 10.03, 8.06], [-3.46, 7.18, 8.25], [-4.52, 4.03, 8.27], [-1.31, 4.54, 8.31], [-0.36, 1.76, 8.22], [-3.04, 1.91, 8.7], [-6.03, 6.81, 8.57], [-2.98, 8.76, 9.06], [-6.09, 3.47, 9.08], [-6.07, 0.0, 10.65], [-4.47, 8.31, 10.52], [-2.72, 10.29, 10.56], [-1.85, 7.77, 10.55], [-3.03, 5.26, 10.4], [-1.46, 2.93, 10.6], [-5.81, 5.0, 10.56], [-4.89, 2.47, 10.59], [-3.03, 8.76, 12.05], [-6.07, 3.5, 12.05], [-3.03, 1.75, 12.5], [-6.07, 7.01, 12.5], [-3.45, 7.12, 12.89], [-1.4, 9.22, 12.89], [-4.25, 9.94, 12.89], [-0.42, 1.86, 12.89], [-4.44, 3.97, 12.89], [-1.21, 4.69, 12.89], [-6.07, 0.0, 14.67], [-3.03, 5.26, 14.67], [-2.62, 3.39, 16.44], [-4.66, 1.29, 16.44], [-1.82, 0.57, 16.44], [-5.65, 8.65, 16.44], [-1.63, 6.55, 16.44], [-4.85, 5.83, 16.44], [-3.03, 8.76, 16.84], [-6.07, 3.5, 16.84], [-3.03, 1.75, 17.29], [-6.07, 7.01, 17.29], [-6.07, 0.0, 18.77], [-1.58, 2.26, 18.77], [-3.32, 0.23, 18.77], [-4.2, 2.76, 18.77], [-3.03, 5.26, 18.77], [-4.61, 7.52, 18.77], [-0.29, 5.49, 18.77], [-1.17, 8.02, 18.77], [-3.03, 1.75, 20.26], [-6.07, 7.01, 20.26], [-3.03, 8.76, 20.71], [-6.07, 3.5, 20.71], [-4.66, 1.29, 21.1], [-1.82, 0.57, 21.1], [-2.62, 3.39, 21.1], [-1.63, 6.55, 21.1], [-4.85, 5.83, 21.1], [-5.65, 8.65, 21.1], [-6.07, 0.0, 22.88], [-3.03, 5.26, 22.88], [-1.4, 9.22, 24.65], [-4.25, 9.94, 24.65], [-3.45, 7.12, 24.65], [-4.44, 3.97, 24.65], [-1.21, 4.69, 24.65], [-0.42, 1.86, 24.65], [-3.03, 1.75, 25.05], [-6.07, 7.01, 25.05], [-3.03, 8.76, 25.48], [-6.07, 3.5, 25.5], [-6.07, 0.01, 27.13], [-4.5, 8.21, 26.94], [-2.78, 10.26, 26.99], [-1.86, 7.74, 26.96], [-3.03, 5.25, 26.9], [-1.43, 3.03, 27.03], [-5.74, 5.02, 26.97], [-4.91, 2.48, 26.98], [-3.05, 8.73, 28.47], [-6.02, 3.49, 28.49], [-2.97, 1.54, 29.02], [-6.06, 7.21, 28.9], [-3.39, 7.01, 29.27], [-1.49, 9.29, 29.29], [-4.36, 9.79, 29.26], [-0.39, 1.91, 29.32], [-4.29, 3.83, 29.26], [-1.02, 4.77, 29.43], [-3.0, 5.15, 30.78], [-6.03, 10.47, 6.74], [4.8, 9.13, 8.22], [2.01, 10.03, 8.06], [2.61, 7.18, 8.25], [1.55, 4.03, 8.27], [-7.38, 4.54, 8.31], [-6.43, 1.76, 8.22], [-9.11, 1.91, 8.7], [0.04, 6.81, 8.57], [3.09, 8.76, 9.06], [-0.02, 3.47, 9.08], [-0.0, 0.0, 10.65], [1.6, 8.31, 10.52], [3.35, 10.29, 10.56], [4.21, 7.77, 10.55], [-9.1, 5.26, 10.4], [-7.53, 2.93, 10.6], [0.26, 5.0, 10.56], [1.18, 2.47, 10.59], [3.03, 8.76, 12.05], [0.0, 3.5, 12.05], [-9.1, 1.75, 12.5], [0.0, 7.01, 12.5], [2.62, 7.12, 12.89], [4.66, 9.22, 12.89], [1.82, 9.94, 12.89], [-6.48, 1.86, 12.89], [1.63, 3.97, 12.89], [-7.28, 4.69, 12.89], [0.0, 0.0, 14.67], [3.03, 5.26, 14.67], [-8.69, 3.39, 16.44], [-10.73, 1.29, 16.44], [-7.89, 0.57, 16.44], [0.42, 8.65, 16.44], [-7.7, 6.55, 16.44], [1.21, 5.83, 16.44], [3.03, 8.76, 16.84], [0.0, 3.5, 16.84], [-9.1, 1.75, 17.29], [0.0, 7.01, 17.29], [0.0, 0.0, 18.77], [-7.64, 2.26, 18.77], [-9.39, 0.23, 18.77], [-10.27, 2.76, 18.77], [3.03, 5.26, 18.77], [1.46, 7.52, 18.77], [-6.36, 5.49, 18.77], [-7.24, 8.02, 18.77], [-9.1, 1.75, 20.26], [0.0, 7.01, 20.26], [3.03, 8.76, 20.71], [0.0, 3.5, 20.71], [-10.73, 1.29, 21.1], [-7.89, 0.57, 21.1], [-8.69, 3.39, 21.1], [-7.7, 6.55, 21.1], [1.21, 5.83, 21.1], [0.42, 8.65, 21.1], [0.0, 0.0, 22.88], [3.03, 5.26, 22.88], [4.66, 9.22, 24.65], [1.82, 9.94, 24.65], [2.62, 7.12, 24.65], [1.63, 3.97, 24.65], [-7.28, 4.69, 24.65], [-6.48, 1.86, 24.65], [-9.1, 1.75, 25.05], [0.0, 7.01, 25.05], [3.03, 8.76, 25.48], [0.0, 3.5, 25.5], [0.01, 0.01, 27.12], [1.57, 8.21, 26.94], [3.3, 10.26, 26.98], [4.21, 7.75, 26.97], [-9.11, 5.26, 26.89], [-7.5, 3.04, 27.03], [0.32, 5.03, 26.98], [1.18, 2.49, 26.97], [3.01, 8.75, 28.46], [0.06, 3.49, 28.49], [-9.08, 1.55, 29.02], [-0.01, 7.17, 28.89], [2.65, 7.04, 29.27], [4.57, 9.31, 29.31], [1.7, 9.82, 29.24], [-6.52, 1.94, 29.36], [1.78, 3.87, 29.26], [-7.04, 4.82, 29.43], [-9.03, 5.23, 30.75], [-8.27, 1.43, 44.46], [-10.63, 2.38, 44.38], [-8.9, 3.55, 44.29], [-0.69, 1.33, 44.09], [-6.25, 9.77, 43.69], [-10.5, 0.38, 43.24], [-7.99, 0.37, 42.28], [-9.21, 2.45, 42.27], [0.62, 2.42, 41.85], [-0.58, 0.33, 41.74], [-10.17, 0.39, 40.87], [-8.35, 3.39, 40.53], [-7.94, 1.28, 39.89], [-5.74, 9.86, 39.94], [-10.04, 2.41, 39.54], [-0.27, 1.46, 39.53], [-8.32, 3.55, 38.15], [-10.67, 0.32, 38.17], [-8.91, 1.45, 37.71], [5.43, 9.7, 37.79], [-0.21, 1.28, 37.11], [-10.55, 2.49, 36.79], [-7.98, 2.43, 35.93], [-9.23, 0.32, 35.79], [-11.54, 0.35, 35.29], [-0.59, 2.48, 35.37], [-10.22, 2.4, 34.41], [-8.37, 1.33, 33.95], [-7.82, 3.41, 33.62], [0.34, 1.42, 33.25], [-10.05, 0.26, 33.17], [-6.38, 9.79, 33.13], [-2.2, 3.53, 44.46], [-4.56, 4.48, 44.38], [-2.83, 5.66, 44.29], [-6.76, 3.44, 44.09], [-6.25, 1.36, 43.69], [-4.43, 2.48, 43.24], [-1.92, 2.48, 42.28], [-3.14, 4.55, 42.27], [-5.45, 4.52, 41.85], [-6.65, 2.44, 41.74], [-4.1, 2.49, 40.87], [-2.28, 5.5, 40.53], [-1.87, 3.38, 39.89], [-5.74, 1.45, 39.94], [-3.97, 4.51, 39.54], [-6.34, 3.56, 39.53], [-2.26, 5.67, 38.16], [-4.6, 2.41, 38.17], [-2.84, 3.55, 37.73], [-6.69, 1.26, 37.79], [-6.28, 3.38, 37.14], [-4.47, 4.6, 36.8], [-1.92, 4.54, 35.96], [-3.17, 2.41, 35.81], [-5.48, 2.45, 35.31], [-6.65, 4.59, 35.41], [-4.15, 4.54, 34.42], [-2.29, 3.43, 34.0], [-1.76, 5.53, 33.68], [-5.71, 3.52, 33.25], [-3.97, 2.36, 33.25], [-6.37, 1.38, 33.11], [-8.27, 5.63, 44.46], [1.51, 6.59, 44.38], [3.24, 7.76, 44.29], [-0.69, 5.54, 44.09], [-0.18, 3.46, 43.69], [1.64, 4.58, 43.24], [-7.99, 4.58, 42.28], [2.93, 6.65, 42.27], [0.62, 6.62, 41.85], [-0.58, 4.54, 41.74], [1.97, 4.59, 40.87], [3.79, 7.6, 40.53], [-7.94, 5.49, 39.89], [0.33, 3.56, 39.94], [2.1, 6.62, 39.54], [-0.27, 5.66, 39.53], [3.81, 7.78, 38.16], [1.47, 4.52, 38.18], [3.23, 5.66, 37.75], [-0.62, 3.37, 37.79], [-0.22, 5.51, 37.16], [1.6, 6.71, 36.8], [-7.99, 6.66, 35.97], [-9.22, 4.51, 35.87], [0.59, 4.54, 35.4], [-0.55, 6.71, 35.41], [1.95, 6.71, 34.41], [-8.34, 5.54, 34.08], [4.29, 7.61, 33.6], [0.35, 5.63, 33.35], [2.08, 4.44, 33.45], [-0.29, 3.5, 33.17], [-2.2, 7.73, 44.46], [-4.56, 8.69, 44.38], [-2.83, 9.86, 44.29], [-6.76, 7.64, 44.09], [-6.25, 5.56, 43.69], [-4.43, 6.68, 43.24], [-1.92, 6.68, 42.28], [-3.14, 8.75, 42.27], [-5.45, 8.73, 41.85], [-6.65, 6.64, 41.74], [-4.1, 6.7, 40.87], [-2.28, 9.7, 40.53], [-1.87, 7.59, 39.89], [-5.74, 5.66, 39.94], [-3.97, 8.72, 39.54], [-6.34, 7.76, 39.53], [-2.25, 9.86, 38.14], [-4.6, 6.63, 38.17], [-2.84, 7.77, 37.72], [-6.69, 5.48, 37.8], [-6.29, 7.61, 37.15], [-4.48, 8.81, 36.78], [-1.91, 8.76, 35.93], [-3.14, 6.62, 35.82], [-5.46, 6.66, 35.39], [-6.65, 8.8, 35.37], [-4.14, 8.81, 34.39], [-2.29, 7.67, 34.0], [-1.76, 9.72, 33.57], [-5.73, 7.74, 33.31], [-3.99, 6.58, 33.38], [-6.35, 5.6, 33.21], [3.87, 9.84, 44.46], [-4.56, 0.28, 44.38], [-2.83, 1.45, 44.29], [-0.69, 9.74, 44.09], [-0.18, 7.66, 43.69], [1.64, 8.79, 43.24], [4.15, 8.78, 42.28], [-3.14, 0.34, 42.27], [-5.45, 0.32, 41.85], [-0.58, 8.74, 41.74], [1.97, 8.8, 40.87], [-2.28, 1.29, 40.53], [4.2, 9.69, 39.89], [0.33, 7.76, 39.94], [-3.97, 0.31, 39.54], [-0.27, 9.87, 39.53], [-2.25, 1.45, 38.14], [1.47, 8.74, 38.17], [3.22, 9.87, 37.7], [-0.64, 7.6, 37.8], [-0.21, 9.7, 37.1], [-4.48, 0.4, 36.75], [-1.92, 0.34, 35.91], [2.92, 8.73, 35.78], [0.62, 8.79, 35.28], [-6.65, 0.39, 35.35], [-4.15, 0.35, 34.35], [3.76, 9.75, 33.95], [-1.77, 1.31, 33.58], [0.35, 9.83, 33.21], [2.1, 8.67, 33.15], [-0.29, 7.69, 33.17]], "largest_force_eV_per_A": 0.029}, "notes_on_the_results": {"warnings": ["Ba₄Ta₂O₉'s bare levels, and so the dipole, are those of its partly filled plane, and may be far from a real surface's. So may the line-up, where the crystals hardly bond."]}, "run_times": ["structure search with the learned potential PET-MAD and D3 (340 atoms): 1,150 s on 16 vCPUs (AMD EPYC).", "r²SCAN+rVV10 potentials and edges of a bulk crystal in our DFT code (30 atoms): 9 s on 16 vCPUs (AMD EPYC).", "HSE06 band edges of a bulk crystal in our DFT code (30 atoms): 21 s on 60 vCPUs (AMD EPYC).", "r²SCAN+rVV10 relaxation of a slab in our DFT code, 3 runs (160 to 340 atoms): 223 to 3,960 s each on 16 vCPUs (AMD EPYC).", "r²SCAN+rVV10 single point of a slab in our DFT code, 3 runs (160 to 340 atoms): 104 to 984 s each on 16 vCPUs (AMD EPYC)."]}